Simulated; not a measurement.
{"formula": "Ba6Sc2W3O18", "space_group": "R-3m", "property": "infrared spectrum", "method": {"name": "r²SCAN, from the harmonic vibrations at Γ and the Born charges", "program": "dft", "known_error": "In our tests of r²SCAN on 200 measured infrared and Raman lines of 41 crystals, half of the frequencies were within 1.6% and nine in ten within 7%, soft ones worst, but no intensity was compared with a measurement."}, "notes": ["By symmetry, the optical modes are 11A1g + 14Eg, seen in Raman spectra alone; 11A2u + 14Eu, seen in infrared spectra alone; and 3A1u + 3A2g, seen in neither.", "Only a few kinds of bond are examined in naming a mode's motion, so it may also stretch others.", "The lines are at their harmonic, transverse frequencies. Stability away from Γ wasn't calculated. Intensities are areas, averaged over directions and for a mole of the formula as it's written. A relative one has the largest as 100, and is null where symmetry forbids the line. Brackets give the direction of the field that is absorbed. Only the main shares of the kinetic energy are given.", "The values leave out spin–orbit coupling.", "The remaining notes are on the crystal's structure and ground state.", "In a wide-gap oxide of Ti, V, Nb, Ta, Mo or W, the gap in r²SCAN is typically 0 to 15% below the measured edge of absorption, by our tests."], "structure": {"cell": {"a": 5.783, "c": 42.247}, "sites": [["Ba", "6c", 0, 0, 0.0858], ["Ba", "6c", 0, 0, 0.1883], ["Ba", "6c", 0, 0, 0.3627], ["Sc", "6c", 0, 0, 0.2752], ["W", "3a", 0, 0, 0], ["W", "6c", 0, 0, 0.4477], ["O", "18h", 0.1581, 0.8419, 0.9738], ["O", "18h", 0.1593, 0.8407, 0.4169], ["O", "18h", 0.1588, 0.8412, 0.5309]], "relaxed_in": "r²SCAN", "starting_structure": "a guess, made by putting other elements into another crystal's structure, and relaxing or resizing it with learned potentials"}, "values": {"infrared_active_lines": 25, "strongest_line_cm-1": 229, "its_intensity_km_per_mol": 13212, "total_intensity_km_per_mol": 34612, "highest_polar_longitudinal_frequency_cm-1": 864, "lines": [{"frequency_cm-1": 62, "symmetry": "Eg", "relative_intensity": null, "raman_active": true, "kinetic_energy": "Ba 51%, W 30%"}, {"frequency_cm-1": 65, "symmetry": "Eu (⊥ c)", "relative_intensity": 3, "raman_active": false, "kinetic_energy": "Ba 73%, W 18%"}, {"frequency_cm-1": 90, "symmetry": "A1g", "relative_intensity": null, "raman_active": true, "kinetic_energy": "Ba 90%"}, {"frequency_cm-1": 93, "symmetry": "A2u (∥ c)", "relative_intensity": 5, "raman_active": false, "kinetic_energy": "Ba 86%"}, {"frequency_cm-1": 102, "symmetry": "Eu (⊥ c)", "relative_intensity": 0, "raman_active": false, "kinetic_energy": "Ba 81%"}, {"frequency_cm-1": 104, "symmetry": "A1g", "relative_intensity": null, "raman_active": true, "kinetic_energy": "Ba 80%"}, {"frequency_cm-1": 104, "symmetry": "Eg", "relative_intensity": null, "raman_active": true, "kinetic_energy": "Ba 96%"}, {"frequency_cm-1": 105, "symmetry": "A2g", "relative_intensity": null, "raman_active": false, "kinetic_energy": "O 100%"}, {"frequency_cm-1": 109, "symmetry": "A2u (∥ c)", "relative_intensity": 1, "raman_active": false, "kinetic_energy": "Ba 85%"}, {"frequency_cm-1": 116, "symmetry": "Eg", "relative_intensity": null, "raman_active": true, "kinetic_energy": "Ba 92%"}, {"frequency_cm-1": 117, "symmetry": "A1g", "relative_intensity": null, "raman_active": true, "kinetic_energy": "Ba 95%"}, {"frequency_cm-1": 131, "symmetry": "Eg", "relative_intensity": null, "raman_active": true, "kinetic_energy": "O 46%, Ba 35%, W 19%"}, {"frequency_cm-1": 131, "symmetry": "A1u", "relative_intensity": null, "raman_active": false, "kinetic_energy": "O 100%"}, {"frequency_cm-1": 131, "symmetry": "A2u (∥ c)", "relative_intensity": 0, "raman_active": false, "kinetic_energy": "Ba 63%, W 25%"}, {"frequency_cm-1": 131, "symmetry": "Eu (⊥ c)", "relative_intensity": 18, "raman_active": false, "kinetic_energy": "Ba 54%, W 25%, O 22%"}, {"frequency_cm-1": 135, "symmetry": "A1g", "relative_intensity": null, "raman_active": true, "kinetic_energy": "W 50%, Ba 30%"}, {"frequency_cm-1": 140, "symmetry": "Eu (⊥ c)", "relative_intensity": 0, "raman_active": false, "kinetic_energy": "Ba 36%, W 35%, O 28%"}, {"frequency_cm-1": 143, "symmetry": "Eg", "relative_intensity": null, "raman_active": true, "kinetic_energy": "O 69%, Ba 18%"}, {"frequency_cm-1": 158, "symmetry": "A2u (∥ c)", "relative_intensity": 0, "raman_active": false, "kinetic_energy": "W 71%, O 15%"}, {"frequency_cm-1": 158, "symmetry": "Eu (⊥ c)", "relative_intensity": 0, "raman_active": false, "kinetic_energy": "O 90%"}, {"frequency_cm-1": 172, "symmetry": "A2g", "relative_intensity": null, "raman_active": false, "kinetic_energy": "O 100%"}, {"frequency_cm-1": 184, "symmetry": "Eg", "relative_intensity": null, "raman_active": true, "kinetic_energy": "O 86%"}, {"frequency_cm-1": 229, "symmetry": "Eu (⊥ c)", "relative_intensity": 100, "raman_active": false, "kinetic_energy": "O 67%, W 19%"}, {"frequency_cm-1": 237, "symmetry": "A1u", "relative_intensity": null, "raman_active": false, "kinetic_energy": "O 100%"}, {"frequency_cm-1": 245, "symmetry": "Eg", "relative_intensity": null, "raman_active": true, "kinetic_energy": "O 85%"}, {"frequency_cm-1": 246, "symmetry": "A2g", "relative_intensity": null, "raman_active": false, "kinetic_energy": "O 100%"}, {"frequency_cm-1": 260, "symmetry": "Eu (⊥ c)", "relative_intensity": 0, "raman_active": false, "kinetic_energy": "O 75%"}, {"frequency_cm-1": 267, "symmetry": "A1u", "relative_intensity": null, "raman_active": false, "kinetic_energy": "O 100%"}, {"frequency_cm-1": 273, "symmetry": "Eu (⊥ c)", "relative_intensity": 7, "raman_active": false, "kinetic_energy": "O 78%, Sc 17%"}, {"frequency_cm-1": 284, "symmetry": "Eg", "relative_intensity": null, "raman_active": true, "kinetic_energy": "O 88%"}, {"frequency_cm-1": 296, "symmetry": "Eg", "relative_intensity": null, "raman_active": true, "kinetic_energy": "Sc 70%, O 21%"}, {"frequency_cm-1": 298, "symmetry": "A2u (∥ c)", "relative_intensity": 23, "raman_active": false, "kinetic_energy": "Sc 64%, O 31%"}, {"frequency_cm-1": 298, "symmetry": "A1g", "relative_intensity": null, "raman_active": true, "kinetic_energy": "Sc 74%"}, {"frequency_cm-1": 311, "symmetry": "A2u (∥ c)", "relative_intensity": 16, "raman_active": false, "kinetic_energy": "O 48%, W 35%, Sc 17%"}, {"frequency_cm-1": 312, "symmetry": "Eu (⊥ c)", "relative_intensity": 0, "raman_active": false, "kinetic_energy": "O 53%, Sc 33%"}, {"frequency_cm-1": 335, "symmetry": "Eu (⊥ c)", "relative_intensity": 0, "raman_active": false, "kinetic_energy": "O 71%, W 16%"}, {"frequency_cm-1": 405, "symmetry": "Eg", "relative_intensity": null, "raman_active": true, "kinetic_energy": "O 99%"}, {"frequency_cm-1": 415, "symmetry": "Eu (⊥ c)", "relative_intensity": 0, "raman_active": false, "kinetic_energy": "O 99%"}, {"frequency_cm-1": 426, "symmetry": "A1g", "relative_intensity": null, "raman_active": true, "kinetic_energy": "O 97%"}, {"frequency_cm-1": 427, "symmetry": "A2u (∥ c)", "relative_intensity": 0, "raman_active": false, "kinetic_energy": "O 91%"}, {"frequency_cm-1": 430, "symmetry": "Eg", "relative_intensity": null, "raman_active": true, "kinetic_energy": "O 100%"}, {"frequency_cm-1": 435, "symmetry": "A1g", "relative_intensity": null, "raman_active": true, "kinetic_energy": "O 94%"}, {"frequency_cm-1": 442, "symmetry": "A2u (∥ c)", "relative_intensity": 0, "raman_active": false, "kinetic_energy": "O 93%"}, {"frequency_cm-1": 459, "symmetry": "A1g", "relative_intensity": null, "raman_active": true, "kinetic_energy": "O 91%"}, {"frequency_cm-1": 504, "symmetry": "Eu (⊥ c)", "relative_intensity": 12, "raman_active": false, "kinetic_energy": "O 97%", "motion": "stretches W–O"}, {"frequency_cm-1": 505, "symmetry": "Eg", "relative_intensity": null, "raman_active": true, "kinetic_energy": "O 98%", "motion": "stretches W–O"}, {"frequency_cm-1": 548, "symmetry": "Eu (⊥ c)", "relative_intensity": 19, "raman_active": false, "kinetic_energy": "O 97%", "motion": "stretches W–O"}, {"frequency_cm-1": 566, "symmetry": "A2u (∥ c)", "relative_intensity": 29, "raman_active": false, "kinetic_energy": "O 97%", "motion": "stretches W–O"}, {"frequency_cm-1": 566, "symmetry": "Eg", "relative_intensity": null, "raman_active": true, "kinetic_energy": "O 99%", "motion": "stretches W–O"}, {"frequency_cm-1": 687, "symmetry": "Eg", "relative_intensity": null, "raman_active": true, "kinetic_energy": "O 93%", "motion": "stretches W–O"}, {"frequency_cm-1": 697, "symmetry": "Eu (⊥ c)", "relative_intensity": 24, "raman_active": false, "kinetic_energy": "O 93%", "motion": "stretches W–O"}, {"frequency_cm-1": 721, "symmetry": "A1g", "relative_intensity": null, "raman_active": true, "kinetic_energy": "O 91%", "motion": "stretches W–O"}, {"frequency_cm-1": 740, "symmetry": "A2u (∥ c)", "relative_intensity": 0, "raman_active": false, "kinetic_energy": "O 94%", "motion": "stretches W–O"}, {"frequency_cm-1": 818, "symmetry": "A1g", "relative_intensity": null, "raman_active": true, "kinetic_energy": "O 99%", "motion": "stretches W–O"}, {"frequency_cm-1": 858, "symmetry": "A1g", "relative_intensity": null, "raman_active": true, "kinetic_energy": "O 98%", "motion": "stretches W–O"}, {"frequency_cm-1": 859, "symmetry": "A2u (∥ c)", "relative_intensity": 1, "raman_active": false, "kinetic_energy": "O 98%", "motion": "stretches W–O"}]}, "ground_state": {"method": "r²SCAN", "program": "dft", "energy_above_hull_meV_per_atom": 0, "magnetic_order": "none"}, "notes_on_the_results": {"notes": ["The Born charges, as means over directions and each element's atoms, are 2.85 for Ba, 4.86 for Sc, 6.94 for W and −2.65 for O. A line's dipole needn't follow from the mean Born charges, since their principal values run from −4.67 to −1.62 for O."]}, "run_times": {"this_property": ["r²SCAN DFPT Γ-point phonons, permittivity and Born charges with their ground state (29 atoms, 32 k-points, further k-points of its own for the field's response): 79 s on 16 vCPUs (AMD EPYC)."]}}